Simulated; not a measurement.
{"formula": "Ti2Rh5Pt", "space_group": "Pbam", "property": "orbital make-up of the electronic states", "method": {"name": "r²SCAN, with Löwdin's projections of the states", "program": "our DFT code", "known_error": "In our tests on 61 crystals, our DFT code and VASP agreed within 0.05 eV on a centre and 1 point on a share nine times in ten, but another choice of orbitals often changes a share by 10 to 60% of itself, and typically moves a centre by 0.1 eV, or by 0.3 for an early metal's d and 0.7 for a metal's p."}, "notes": ["Our DFT code projects the states on free atoms' orbitals, made orthogonal by Löwdin's method, and our own script averages over energy, so counts and shares are approximate.", "A shell's centre is the mean energy of the middle 80% of its filled states, over all its element's atoms, and its marks are the means around their 10% and 90% points. Its count includes its share of the bonds, so a formally empty shell has one too.", "Energies are from the Fermi level, and states are counted down to −12 eV, or −17 for Ti 3d. A shell may have gaps between its marks, so its centre is a mean and needn't be a level. Weight in a distant band can pull a mark far out, and the centre too.", "Densities of states are of both spins, and are converged to about 5%, except beside narrow peaks and in dips. Those at the Fermi level are averaged over about 0.1 eV, so beside a steep edge they take in its tail.", "The rest of the states lies in shells that aren't named, such as most elements' outer s, or in no orbital, as between the atoms. Most metals' empty p shells aren't projected on, so their neighbours' counts and shares take in part of that weight.", "These states are calculated without spin–orbit coupling, which would split Pt 5d."], "structure": {"cell": {"a": 5.417, "b": 10.837, "c": 3.842}, "sites": [["Ti", "4g", 0.2434, 0.1278, 0], ["Rh", "2b", 0, 0, 0.5], ["Rh", "4g", 0.2503, 0.3739, 0], ["Rh", "4h", 0.0016, 0.7509, 0.5], ["Pt", "2d", 0, 0.5, 0.5]], "relaxed_in": "r²SCAN", "starting_structure": "a guess, made by putting other elements into another crystal's structure, and relaxing or resizing it with learned potentials"}, "values": {"filled_shells": {"Ti 3d": {"electrons_per_atom": 2.7, "centre_eV": -2.45, "lower_mark_eV": -5.1, "upper_mark_eV": -0.4}, "Rh 4d": {"electrons_per_atom": 8.2, "centre_eV": -2.85, "lower_mark_eV": -5.1, "upper_mark_eV": -0.8}, "Pt 5d": {"electrons_per_atom": 8.8, "centre_eV": -3.97, "lower_mark_eV": -5.5, "upper_mark_eV": -1.4}}, "states_at_the_fermi_level_per_eV_per_atom": 0.62, "mean_states_per_eV_per_atom_in_ranges_from_the_fermi_level": {"−1.5 to 0 eV": 1.16, "−0.3 to 0 eV": 0.77, "0 to 0.3 eV": 0.58, "0 to 1.5 eV": 0.53}, "shares_at_the_fermi_level_percent": {"Rh 4d": 56, "Ti 3d": 21, "Pt 5d": 6, "the rest": 18}, "states_at_the_fermi_level_per_eV_per_atom_of_its_element": {"Ti 3d": 0.51, "Rh 4d": 0.55, "Pt 5d": 0.3}}, "ground_state": {"method": "r²SCAN", "program": "our DFT code", "energy_above_hull_meV_per_atom": 0, "magnetic_order": "none"}, "notes_on_the_results": {"notes": ["Within 1.5 eV of the Fermi level the density of states, per eV and atom and averaged over about 0.1 eV, is highest (1.86) at −1.30 eV. Within 1.5 eV of the Fermi level it is lowest (0.22) at +1.20 eV."]}, "run_times": {"this_property": ["Our DFT code, r²SCAN single point with density of states (16 atoms, 252 k-points, 1,224-point k-mesh for the density of states): 92 s on 16 vCPUs (Intel Xeon)."]}}